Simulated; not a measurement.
{"film": "amorphous Ga–Zn oxide (Ga:Zn = 1:1)", "defect": "a doubly ionised oxygen vacancy", "series": "Oxygen vacancies in whole cells of amorphous In–Ga–Zn oxides, from film to film", "method": "Plane-wave PAW DFT in our DFT code, at the one k-point (¼, ¼, ¼) and at the film's own fixed lattice. r²SCAN found the structures, with the middle of a smooth cutoff at 330 eV in the searches and then at 540 eV. HSE06, DD-PBE0 and HISS are single points at those structures, at 510 eV. DD-PBE0 has 1/ε∞ = 0.306 of exact exchange, by the film's calculated ε∞, and HISS is a double range-separated hybrid. An even number of electrons was relaxed without spin, and then tested for a lower magnetic state in r²SCAN, but not in the hybrids. \"HSE06, relaxed\" has each structure converged again in HSE06. The search alone was at the k-point (½, ½, ½). A site is named by the metals about its O in the perfect film. A vacancy's site is the O's place that is left over when all O are matched to those by the least movement. The vacancy was relaxed at every O, and again with each near O halfway into it. Further starts came from a learned potential, which relaxed nine hard shakes at every O, and annealed the 16 lowest sites for 16 ps at up to 900 K. The neutral vacancy was relaxed at every O and about the lowest ionised forms, with metals drawn together, but had no anneal of its own, which may raise the level. A neutral form counts only if it keeps its electrons, though one that gives them to the conduction band may lie lower. A minimum or a hop wasn't kept if its atoms that move over 0.5 Å (16 or more, for a neutral form) form a chain across the cell, and so join their own images. A glass can relax for good when it's disturbed. So at low or limiting minima the defect was undone and the film relaxed, and any gain of over 0.05 eV was added back there, and at each minimum that is nearer to that film than to the first. That test can miss a gain, so a low site may still owe some of its depth to one. It can also find a gain that a form hadn't taken, which puts that form too high. A vacancy's O was put back in its own place and in other holes, 24 of them for the lowest sites. Hops between those minima were then tried in rounds, the likeliest to carry the flow first, by nudged elastic bands, and each saddle was converged and relaxed down both sides. It gets the lesser of their gains, and lies no lower than either. A converged elastic band also joins its own ends, at its top, and a low one that failed to was run longer, with twice the images. A band can step over a narrow saddle or a gain, or pass through a minimum or a hop that spans the cell, and so may join its ends too low. A minimum's chain across the cell was counted from the first film. But once the search had ended, up to two refused minima of charge +2 were tested further, if they lay over 0.05 eV under the lowest and had no chain as counted from a film that had relaxed for good. Each was kept if it stayed that low after more tests for a gain, and also after allowing for its change against plain vacancies in a cell four times as large. A gain that those tests found was also added back at any kept minimum that is nearer to its film than to every earlier one. The long-range barrier is the top of the lowest way that was found from a site to its own periodic image, over the cell's lowest site, without the zero-point energy. The diffusivity D is that of one defect in equilibrium on the whole periodic network, as the mean of three axes. The search aims at the lowest way in any direction, so D is often that of one channel, which repeats from cell to cell. Rates are from harmonic transition-state theory with quantum modes and no thermal expansion, times Skodje and Truhlar's tunnelling factor for a parabolic barrier. A prefactor is one saddle's rate divided by exp(−barrier/kT), so it includes the zero-point energy, which the barrier leaves out. Every method's rate has r²SCAN's prefactor, in which any other mode within 15 cm⁻¹ of zero counts as 15. The modes are the whole cell's, at the search's settings. A site's share of the time includes its vibrations' free energy, and a rate from the lowest site counts only for that site's share. Only the sites and saddles that matter most were converged at 540 eV, and have their own hybrids and modes. The rest keep the search's energies, moved as those moved on average, though a hybrid can reorder them by a few tenths of an eV. A linear fit of ours, of the hybrids' energies to interatomic distances, then picked any further minima of charge +2 that a hybrid might put under the lowest, and up to three of those were converged too. One was passed over if it lay in another relaxed film, or if its own or a neighbour's undoing showed a gain in r²SCAN, or by that fit one of over half its depth in a hybrid. No value is the fit's. It also picked saddles to converge, where their assumed heights made a hybrid's way across seem too low or too high. A step's free energy is never taken as lower than that of either end. Where unconverged minima more than halved D in that way, the weightiest were converged too. A missed hop would make D too low, and a missed deeper site too high. A real film also has rarer and deeper sites than one cell, and other defects that trap, so fewer defects should move more slowly there. A formation energy has the Fermi level at the same method's conduction edge, with the atoms at rest, counts O from ½O₂ and H from ½H₂, and has Kumagai and Oba's correction for a charge's images, as the mean over the cell's converged structures at that charge. The level is the Fermi level at which the lowest forms that were found at the two charges tie, wherever they lie in the cell. It's counted from that edge, so one in the gap is negative. D is the vacancy's, as the net flow of O that it carries, and not a tracer's. D at the edge is for the Fermi level at the conduction edge, if the ionised vacancy freely becomes the cell's lowest neutral one, which is assumed not to move. That one's hops would raise it, and a lower neutral form would lower it. It leaves out the charge +1, and the change in vibrations between those two. In, Ga and Zn count as bonded to O within 2.65, 2.35 and 2.5 Å, and to H within 2.45, 2.2 and 2.25. A bond to O is broken or made if it passes that by 0.15 Å on both sides.", "film's_making": "The film is modelled by 8 cubic, periodic and stoichiometric cells of 162 atoms, with no surface and no hydrogen of their own. A learned potential cooled each from a melt, at 10 K/ps from 1,900 to 700 K, at no pressure. r²SCAN relaxed the cells to zero pressure, though a cube keeps a shear stress of about 1 GPa, and aged them: it put a vacancy (neutral, and +2) or a proton at each O, or a hydride beside each metal atom, relaxed, undid that and relaxed again, and kept any form that was over 0.04 eV lower with no O–O or metal–metal bond. A wider search can still find lower ones. A sputtered or ALD film isn't made so, and its structure may differ.", "known_errors": "An ionised vacancy's change fills much of so small a cell, so one cell's figures are rough. In six cells of different compositions, r²SCAN's search went on with more starts at every O, about 65% more hops and a longer anneal at 1,000 K. That found a lower way across in three, by 0.10 to 0.32 eV, and moved the barrier by 0.13 eV (root mean square; 9%) and D at 300 °C by 0.9 of a decade. In 12 cells the lowest site and the two weightiest saddles were converged again in a cell eight times as large, in r²SCAN at the lower cutoff and with no new search. The heights of 19 saddles moved by 0.27 eV (root mean square; 19% of the mean barrier), and by up to 0.8, while 5 didn't converge. None of those cells was of lowered density. A minimum that is nearer to several relaxed films than to the first takes the greatest of their gains, which may be too much. At the search's own sites every method takes r²SCAN's gain, which the lowest has in about a third of the cells. Some of a site's depth in a hybrid may be a gain of the film's that r²SCAN lacks. The remaining tests were of single hops in such films. At the full cutoff and with opposite finite differences, 12 hops' r²SCAN prefactors moved by 0.08 of a decade (root mean square; 20%), but the harmonic approximation itself wasn't tested. At the same structures, 31 r²SCAN barriers differed in VASP by 0.05 eV (root mean square; 6%). Against the RPA at the same structures, 36 barriers of defects with H were on average 12% lower in r²SCAN, and 7 to 8% in HSE06 and DD-PBE0, while HISS's scattered by 12%. For 24 of bare vacancies, the root mean square difference was 5% in HSE06 and DD-PBE0, 10% in r²SCAN and 14% in HISS.", "lab_check": "We found no measured barrier or rate that is known to be this defect's, so these values are unchecked. Models of films' anneals and transistors' drift that were built on like calculations have missed their tests against measurements.", "cell": {"name": "cell 5", "atoms": "Ga36 Zn36 O90", "side_Å": 12.7, "film's_density_g/cm³": 5.17, "defects_per_cm³": "5e+20"}, "search": "688 relaxations and 630 tried hops gave 610 minima and 360 saddles that were kept. Of those, 5 sites and 12 tops were converged at 540 eV and kept, which in r²SCAN at 300 °C have 93% of the defect's time and 72% of the resistance. The main ones are given.", "lowest_sites": [{"site": "O 135 (Ga2Zn2)", "film's_change": {"furthest_move": "Zn by 2.13 Å", "move_over_0.5_Å": "4 Zn, 5 Ga and 11 O", "bonds_broken": "3 Ga–O and 7 Zn–O", "bonds_made": "5 Ga–O and 8 Zn–O"}, "over_the_lowest_eV": {"r²SCAN": 0.0, "HSE06": 0.03, "DD-PBE0": 0.05, "HISS": 0.12, "HSE06, relaxed": 0.03}, "share_of_the_defect's_time_in_r²SCAN": {"100 °C": "80%", "400 °C": "32%"}, "notes": ["Here or in a minimum beside it the film itself has relaxed for good, for which 0.08 eV, from the search, was added to every method's energy."]}, {"site": "O 155 (Ga2Zn)", "film's_change": {"furthest_move": "O by 1.53 Å", "move_over_0.5_Å": "11 O, 5 Zn and 6 Ga", "bonds_broken": "6 Ga–O and 6 Zn–O", "bonds_made": "6 Ga–O and 6 Zn–O"}, "over_the_lowest_eV": {"r²SCAN": 0.05, "HSE06": 0.0, "DD-PBE0": 0.0, "HISS": 0.0, "HSE06, relaxed": 0.0}, "share_of_the_defect's_time_in_r²SCAN": {"100 °C": "14%", "400 °C": "14%"}}, {"site": "O 135 (Ga2Zn2)", "film's_change": {"furthest_move": "O by 1.63 Å", "move_over_0.5_Å": "5 O, 2 Zn and 4 Ga", "bonds_broken": "3 Ga–O and 1 Zn–O", "bonds_made": "5 Ga–O and 3 Zn–O"}, "over_the_lowest_eV": {"r²SCAN": 0.23, "HSE06": 0.19, "DD-PBE0": 0.19, "HISS": 0.25, "HSE06, relaxed": 0.16}, "share_of_the_defect's_time_in_r²SCAN": {"100 °C": "3%", "400 °C": "27%"}, "notes": ["Converging it again in HSE06 moved an atom by 0.5 Å, to the same structure as another site, so the two count once in relaxed HSE06."]}], "lowest_way_across_in_r²SCAN": {"steps": 19, "sites": "O 135 (Ga2Zn2), O 124 (GaZn3), O 74 (GaZn3), O 140 (Zn4), O 153 (GaZn3), O 135 (Ga2Zn2)"}, "limiting_steps": [{"step": "the film rearranges about the defect", "top": "a saddle", "sites": ["Zn4"], "O_moves_Å": 1.32, "film's_change": {"furthest_move": "O by 1.32 Å", "move_over_0.5_Å": "2 O and 3 Zn", "bonds_broken": "1 Ga–O and 5 Zn–O", "bonds_made": "3 Zn–O"}, "moving_O's_metals": "Ga at 1.79 Å (4 O), Zn at 1.86 Å (4 O)", "atoms_within_3.5_Å_of_the_moving_O_xyz": "O 0.00 0.00 0.00; Ga 0.84 1.10 -1.13; Zn -1.64 -0.55 -0.68; O -0.43 0.80 -2.58; Zn -1.79 1.72 1.30; O 0.30 -2.55 1.23; O -2.79 0.09 0.92; O -0.88 2.89 0.06; O 1.74 2.51 -0.31; Ga -0.06 -1.72 2.84; O -2.21 -2.53 -0.47; O 1.03 -0.31 3.23; Zn 2.17 -2.64 0.49; O 2.50 0.92 -2.20", "imaginary_wavenumber_cm⁻¹": 66, "over_the_lowest_site_eV": {"r²SCAN": 1.53, "HSE06": 1.47, "DD-PBE0": 1.47, "HISS": 1.52, "HSE06, relaxed": 1.47}, "prefactor_from_r²SCAN's_lowest_site_THz": {"100 °C": 4.6, "200 °C": 5.5, "300 °C": 6.1, "400 °C": 6.5}, "share_of_the_network's_resistance_in_r²SCAN": {"100 °C": "48%", "400 °C": "18%"}}, {"step": "the film rearranges about the defect", "top": "a saddle", "sites": ["GaZn3", "Zn4"], "O_moves_Å": 1.05, "film's_change": {"furthest_move": "O by 1.05 Å", "move_over_0.5_Å": "1 O and 1 Ga", "bonds_broken": "1 Ga–O and 1 Zn–O", "bonds_made": "1 Ga–O and 1 Zn–O"}, "moving_O's_metals": "Zn at 1.94 Å (4 O), Zn at 1.95 Å (4 O), Zn at 1.95 Å (4 O)", "atoms_within_3.5_Å_of_the_moving_O_xyz": "O 0.00 0.00 0.00; Zn 0.52 0.98 1.60; Zn -0.79 1.29 -1.22; Zn 0.28 -1.92 -0.11; O -1.30 1.28 2.11; Ga -2.44 0.08 1.37; Zn 2.90 -0.42 -0.23; O 2.08 -1.91 0.83; O -1.59 0.16 -2.52; O 1.01 -2.19 -1.94; Zn -2.52 -1.17 -1.54; O 1.02 -0.22 3.01; Zn 2.12 2.36 -0.76; O 1.70 2.53 1.19; O -2.45 2.15 -0.41; O 0.55 2.57 -2.12; O -2.31 -1.58 2.08; O -3.47 -0.32 -0.12", "imaginary_wavenumber_cm⁻¹": 128, "over_the_lowest_site_eV": {"r²SCAN": 1.52, "HSE06": 1.4, "DD-PBE0": 1.37, "HISS": 1.3, "HSE06, relaxed": 1.39}, "prefactor_from_r²SCAN's_lowest_site_THz": {"100 °C": 6.6, "200 °C": 9.7, "300 °C": 12.0, "400 °C": 14.0}, "share_of_the_network's_resistance_in_r²SCAN": {"100 °C": "21%", "400 °C": "7%"}}, {"step": "the film rearranges about the defect", "top": "a saddle", "sites": ["Zn4"], "O_moves_Å": 0.45, "film's_change": {"furthest_move": "Zn by 1.26 Å", "move_over_0.5_Å": "2 Zn", "bonds_broken": "2 Zn–O", "bonds_made": "1 Zn–O"}, "moving_O's_metals": "Ga at 1.90 Å (4 O), Zn at 1.98 Å (5 O), Zn at 2.13 Å (4 O), Zn at 2.45 Å (4 O)", "atoms_within_3.5_Å_of_the_moving_O_xyz": "O 0.00 0.00 0.00; Ga -1.57 0.35 1.01; Zn 0.81 -1.76 -0.42; Zn 1.08 1.33 1.26; Zn -1.61 -0.70 -1.70; O -0.71 1.79 1.79; Zn -0.28 2.00 -1.71; O -2.85 0.02 -0.43; O -0.75 0.57 -2.82; O 2.65 -1.53 0.41; O 1.72 0.14 2.63; O -0.86 -2.42 -1.93; O -1.85 2.61 -0.77; O 1.78 -1.77 -2.25; O 0.08 -3.41 0.59; O -2.59 -0.53 2.23", "imaginary_wavenumber_cm⁻¹": 53, "over_the_lowest_site_eV": {"r²SCAN": 1.43, "HSE06": 1.4, "DD-PBE0": 1.4, "HISS": 1.45, "HSE06, relaxed": 1.4}, "prefactor_from_r²SCAN's_lowest_site_THz": {"100 °C": 4.3, "200 °C": 5.2, "300 °C": 5.7, "400 °C": 6.1}, "share_of_the_network's_resistance_in_r²SCAN": {"100 °C": "4%", "400 °C": "10%"}}, {"step": "the film rearranges about the defect", "top": "a saddle", "sites": ["Ga2Zn2", "GaZn3"], "O_moves_Å": 1.4, "film's_change": {"furthest_move": "Zn by 1.61 Å", "move_over_0.5_Å": "3 Zn and 3 O", "bonds_broken": "1 Ga–O and 4 Zn–O", "bonds_made": "4 Zn–O"}, "moving_O's_metals": "Ga at 1.87 Å (5 O), Zn at 2.03 Å (4 O), Zn at 2.28 Å (4 O), Zn at 2.28 Å (4 O)", "atoms_within_3.5_Å_of_the_moving_O_xyz": "O 0.00 0.00 0.00; Ga -0.52 1.80 0.04; Zn 1.59 -1.05 -0.71; Zn -0.51 0.07 -2.22; Zn -2.18 -0.45 0.49; O -1.97 0.95 -1.16; O 0.53 -1.54 -2.45; O 0.80 2.76 0.92; O 1.17 -2.84 0.01; Zn 0.98 -2.49 1.92; O -0.94 -2.22 2.41", "imaginary_wavenumber_cm⁻¹": 94, "over_the_lowest_site_eV": {"r²SCAN": 1.72, "HSE06": 1.7, "DD-PBE0": 1.77, "HISS": 1.89, "HSE06, relaxed": 1.7}, "prefactor_from_r²SCAN's_lowest_site_THz": {"100 °C": 7300.0, "200 °C": 7000.0, "300 °C": 6900.0, "400 °C": 6800.0}, "share_of_the_network's_resistance_in_r²SCAN": {"100 °C": "7%", "400 °C": "2%"}, "sets_the_barrier_in": ["HSE06", "HSE06, relaxed"]}, {"step": "the film rearranges about the defect", "top": "a saddle", "sites": ["Ga2Zn2"], "O_moves_Å": 1.95, "film's_change": {"furthest_move": "O by 1.95 Å", "move_over_0.5_Å": "4 O, 2 Zn and 2 Ga", "bonds_broken": "2 Ga–O and 6 Zn–O", "bonds_made": "2 Ga–O and 5 Zn–O"}, "moving_O's_metals": "Ga at 1.84 Å (5 O), Zn at 2.00 Å (4 O), Zn at 2.36 Å (5 O)", "atoms_within_3.5_Å_of_the_moving_O_xyz": "O 0.00 0.00 0.00; Ga -0.49 1.77 0.04; Zn -0.13 0.03 -1.99; Zn -2.31 -0.32 0.37; O -1.93 0.95 -1.20; O 0.87 2.67 0.93; O 0.72 -1.64 -2.57; Zn 2.48 -1.52 -1.31; Zn 1.18 -2.42 1.73; O 1.49 -2.88 -0.15; O -0.71 -2.19 2.39", "imaginary_wavenumber_cm⁻¹": 109, "over_the_lowest_site_eV": {"r²SCAN": 1.69, "HSE06": 1.76, "DD-PBE0": 1.87, "HISS": 2.16, "HSE06, relaxed": 1.75}, "prefactor_from_r²SCAN's_lowest_site_THz": {"100 °C": 1300.0, "200 °C": 1000.0, "300 °C": 890.0, "400 °C": 820.0}, "share_of_the_network's_resistance_in_r²SCAN": {"100 °C": "4%", "400 °C": "0%"}, "sets_the_barrier_in": ["r²SCAN"]}, {"step": "the film rearranges about the defect", "top": "a saddle", "sites": ["GaZn3"], "O_moves_Å": 1.17, "film's_change": {"furthest_move": "O by 1.73 Å", "move_over_0.5_Å": "9 O, 4 Ga and 2 Zn", "bonds_broken": "3 Ga–O and 2 Zn–O", "bonds_made": "7 Ga–O and 4 Zn–O"}, "moving_O's_metals": "Ga at 1.81 Å (4 O), Zn at 1.86 Å (3 O), Zn at 2.47 Å (5 O)", "atoms_within_3.5_Å_of_the_moving_O_xyz": "O 0.00 0.00 0.00; Ga 0.66 0.85 1.46; Zn 1.14 -0.62 -1.33; Zn -1.41 -1.13 1.69; O -0.14 -0.16 2.76; Ga -0.53 2.62 -1.00; O 1.24 2.60 -0.50; O 2.10 0.61 -2.44; O -0.12 2.56 2.10; O -2.11 2.61 -0.07; O -0.65 1.97 -2.70; O 2.25 1.60 2.02; O 2.03 -2.30 -1.57; O -3.05 0.42 -1.60", "imaginary_wavenumber_cm⁻¹": 114, "over_the_lowest_site_eV": {"r²SCAN": 1.76, "HSE06": 1.71, "DD-PBE0": 1.69, "HISS": 1.76, "HSE06, relaxed": 1.71}, "prefactor_from_r²SCAN's_lowest_site_THz": {"100 °C": 88.0, "200 °C": 110.0, "300 °C": 130.0, "400 °C": 140.0}, "share_of_the_network's_resistance_in_r²SCAN": {"100 °C": "0%", "400 °C": "0%"}, "sets_the_barrier_in": ["DD-PBE0", "HISS"], "notes": ["Here or in a minimum beside it the film itself has relaxed for good, for which 0.05 eV, from the search, was added to every method's energy."]}], "long-range_barrier_eV": {"r²SCAN": 1.69, "HSE06": 1.7, "DD-PBE0": 1.69, "HISS": 1.76, "HSE06, relaxed": 1.7}, "its_range_across_methods": {"eV": 0.08, "percent_of_their_mean": 4}, "that_barrier_plus_the_lowest_site's_formation_energy_eV": {"r²SCAN": 4.64, "HSE06": 5.01, "DD-PBE0": 6.13, "HISS": 6.06, "HSE06, relaxed": 5.05}, "plainly_relaxed_vacancies_over_the_lowest_site_in_r²SCAN_eV": {"least": 0.35, "median": 1.92}, "level_(+2/0)_between_the_lowest_forms,_from_the_conduction_edge_eV": {"r²SCAN": 0.1, "HSE06": -0.19, "DD-PBE0": -0.69, "HISS": -0.49, "HSE06, relaxed": -0.21}, "diffusivity": {"100 °C": {"log10_of_D_in_cm²/s": {"r²SCAN": -22.5, "HSE06": -21.9, "DD-PBE0": -22.5, "HISS": -23.6, "HSE06, relaxed": -21.9}, "range_in_decades": 1.8, "log10_of_D_at_the_edge": {"r²SCAN": -22.5, "DD-PBE0": -41.0, "HISS": -36.8, "HSE06, relaxed": -27.2}}, "200 °C": {"log10_of_D_in_cm²/s": {"HSE06": -17.6, "DD-PBE0": -17.9, "HISS": -18.5, "HSE06, relaxed": -17.5}, "range_in_decades": 1.0, "log10_of_D_at_the_edge": {"HSE06": -21.3, "DD-PBE0": -32.3, "HISS": -28.8, "HSE06, relaxed": -21.7}}, "300 °C": {"log10_of_D_in_cm²/s": {"HSE06": -14.9, "DD-PBE0": -15.1, "HISS": -15.4, "HSE06, relaxed": -14.8}, "range_in_decades": 0.6}, "400 °C": {"log10_of_D_in_cm²/s": {"r²SCAN": -13.2, "HSE06": -13.1, "DD-PBE0": -13.2, "HISS": -13.4, "HSE06, relaxed": -12.9}, "range_in_decades": 0.6, "log10_of_D_at_the_edge": {"r²SCAN": -13.2, "HSE06": -15.3, "DD-PBE0": -23.0, "HISS": -20.3, "HSE06, relaxed": -15.5}}}, "Arrhenius_fit_of_D": {"activation_energy_eV": {"r²SCAN": 1.55, "HSE06": 1.47, "DD-PBE0": 1.55, "HISS": 1.71, "HSE06, relaxed": 1.5}, "log10_of_D0_in_cm²/s": {"r²SCAN": -1.6, "HSE06": -2.0, "DD-PBE0": -1.5, "HISS": -0.5, "HSE06, relaxed": -1.6}}, "notes": ["The defect was undone at 58 minima of charge +2, and gains of up to 0.08 eV were added back at 128 of all 610.", "The closing checks raised the way's top by 0.07 eV in r²SCAN, and no other way was tried after that."], "run_times": ["rough r²SCAN relaxations of a search, in our DFT code, 174 runs (162 atoms): 32 to 1,650 s each on 4 vCPUs (AMD EPYC, Intel Xeon).", "rough r²SCAN searches for saddles, from guesses or nudged elastic bands, with their descents, in our DFT code, 584 runs (161 atoms): 64 to 6,804 s each on 4 vCPUs (AMD EPYC, Intel Xeon).", "rough r²SCAN nudged elastic bands with twice the images, and their saddles and descents, in our DFT code, 2 runs (161 atoms): 611 to 1,968 s each on 8 vCPUs (AMD EPYC, Intel Xeon).", "rough r²SCAN searches for saddles, from guesses or nudged elastic bands, with their descents, in our DFT code, 46 runs (161 atoms): 74 to 1,201 s each on 8 vCPUs (AMD EPYC 9755).", "rough r²SCAN relaxations of a search, in our DFT code, 24 runs (162 atoms): 69 to 561 s each on 8 vCPUs (AMD EPYC, AMD EPYC 9755).", "r²SCAN relaxation and single point, in our DFT code, 5 runs (161 atoms): 244 to 344 s each on 8 vCPUs (AMD EPYC 9755).", "single points in HSE06, DD-PBE0, HISS, with the search for lower states, in our DFT code, 17 runs (161 atoms): 35 to 56 s each on one H100.", "HSE06 relaxation and single point, in our DFT code, 5 runs (161 atoms): 19 to 24 s each on one H100.", "the whole cell's rough r²SCAN force constants, by finite differences, in our DFT code, 15 runs (161 atoms): 99 to 174 s each on one H100.", "r²SCAN saddle search and single point, in our DFT code, 12 runs (161 atoms): 237 to 580 s each on 8 vCPUs (AMD EPYC, AMD EPYC 9755, Intel Xeon).", "HSE06 saddle search and single point, in our DFT code, 12 runs (161 atoms): 23 to 75 s each on one H100.", "the whole cell's rough r²SCAN force constants, by finite differences, in our DFT code, 2 runs (161 atoms): 3,436 to 3,920 s each on 16 vCPUs (AMD EPYC 9755).", "the molecule O₂ in each method, in our DFT code (2 atoms): 79 s on one H200."]}